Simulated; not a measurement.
{"formula": "Ag2SiAs2", "space_group": "I-42d", "property": "orbital make-up of the electronic states", "method": {"name": "r²SCAN, with Löwdin's projections of the states", "program": "our DFT code", "known_error": "In our tests on 61 crystals, our DFT code and VASP agreed within 0.05 eV on a centre and 1 point on a share nine times in ten, but another choice of orbitals often changes a share by 10 to 60% of itself, and typically moves a centre by 0.1 eV, or by 0.3 for an early metal's d and 0.7 for a metal's p."}, "notes": ["Our DFT code projects the states on free atoms' orbitals, made orthogonal by Löwdin's method, and our own script averages over energy, so counts and shares are approximate.", "A shell's centre is the mean energy of the middle 80% of its filled states, over all its element's atoms, and its marks are the means around their 10% and 90% points. Its count includes its share of the bonds, so a formally empty shell has one too.", "Energies are from the valence-band top, and states are counted down to −12 eV, or −17 for Si 3p, As 4s and As 4p. A shell may have gaps between its marks, so its centre is a mean and needn't be a level. Weight in a distant band can pull a mark far out, and the centre too.", "The shares of the highest filled and the lowest empty state are means over any states that are degenerate with them. Those within 0.3 eV can differ, since a flatter band nearby can outweigh that state."], "caution": "Some of these results are doubtful; see the notes after them.", "values": {"filled_shells": {"Ag 4d": {"electrons_per_atom": 9.8, "centre_eV": -4.59, "lower_mark_eV": -5.5, "upper_mark_eV": -3.3}, "Si 3p": {"electrons_per_atom": 2.5, "centre_eV": null, "lower_mark_eV": null, "upper_mark_eV": -2.1}, "As 4s": {"electrons_per_atom": 1.6, "centre_eV": -11.59, "lower_mark_eV": -13.4, "upper_mark_eV": -5.0}, "As 4p": {"electrons_per_atom": 3.9, "centre_eV": -3.66, "lower_mark_eV": -7.1, "upper_mark_eV": -1.1}}, "shares_within_0.3_eV_of_the_valence_band_top_percent": {"As 4p": 71, "Ag 4d": 13, "Si 3p": 3, "As 4s": 3, "the rest": 10}, "shares_within_0.3_eV_of_the_conduction_band_bottom_percent": {"As 4p": 15, "Si 3p": 2, "As 4s": 2, "Ag 4d": 2, "the rest": 79}, "shares_of_the_highest_filled_state_percent": {"As 4p": 77, "Ag 4d": 13, "Si 3p": 1, "the rest": 9}, "shares_of_the_lowest_empty_state_percent": {"As 4p": 14, "Si 3p": 2, "Ag 4d": 1, "the rest": 83}}, "structure": {"cell": {"a": 6.812, "c": 8.878}, "sites": [["Ag", "8d", 0.4434, 0.25, 0.125], ["Si", "4a", 0, 0, 0], ["As", "8d", 0.8255, 0.25, 0.125]], "relaxed_in": "r²SCAN", "starting_structure": "a guess, made by putting other elements into another crystal's structure, and relaxing or resizing it with learned potentials"}, "ground_state": {"method": "r²SCAN", "program": "our DFT code", "energy_above_hull_meV_per_atom": 56, "magnetic_order": "none"}, "notes_on_the_results": {"notes": ["Part of Si 3p lies far down, among the s bands, which pull its lower mark down to −12.1 eV, and can pull its centre too, which comes out at −5.63 eV, so neither is given as a value.", "The rest of the states lies in shells that aren't named, such as most elements' outer s, or in no orbital, as between the atoms. At the conduction-band bottom it is so large that the named shells are a poor description. Most metals' empty p shells aren't projected on, so their neighbours' counts and shares take in part of that weight.", "The remaining notes are on the crystal's structure and ground state.", "In r²SCAN, a gap as narrow as this crystal's is often half the real one, or less."]}, "run_times": {"this_property": ["Our DFT code, r²SCAN single point with density of states (10 atoms, 6×6×6 k-mesh, 12×12×12 k-mesh for the density of states): 26 s on 16 vCPUs (AMD EPYC)."]}}